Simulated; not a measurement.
{"series": "Reactions of CH3CH2OH, by its H–OCH2CH3, at models of a dielectric's sites", "what_changes": "the site", "about": "These values are gathered from the members' own records, and the series may have further members that aren't given here. A pair of members is compared in the methods that have both. The methods disagree on it if two put it in opposite orders, each by more than any stated margin, and it's otherwise too close to tell if one is within that margin. Signs are counted likewise. A percentage is null where the mean size is within the margin. Agreement between methods doesn't show that they're right.", "quantities": [{"quantity": "the reaction's enthalpy at 298 K, in kJ/mol", "methods_and_checks": ["Single points in def2-TZVPD in PySCF, on ωB97X-D3(BJ) structures (or in a few cases ωB97X-V's) that the learned potential OrbMol-v2 proposed, with harmonic thermal terms. Each is one reaction of free molecules in the gas, which was listed by rule, and the pair may react faster in another way. Against measurements on small molecules, ωB97M-V missed three of our five marks. Its reaction enthalpies are off by 7 kJ/mol on average (8%) in 27 cases with no transition metal, which passed, and by 20 (24%) in 14 with one, which missed. Its 16 rates of abstraction are off threefold on average, which passed. Its 12 other rates are off twentyfold, and their changes between like cases by 106%, which missed. The worst are its only two of transition metals: Ti(NMe2)4 with NH3 is ten million times too slow, for no known reason, and Fe(CO)4 with H2, which changes spin, 20,000 times too fast. Its 20 activation energies are off by 7 kJ/mol (42%), which missed. In that order CCSD(T), which lacks that Ti case, is off by 6%, 16%, elevenfold, eightfold and 21%. Four more cases have no calculated rate. Nearly all the rates are of silanes and germanes, and none is of Mo, W, Ru, Rh or Ir, nor of an exchange between centres, a silylation, an addition to an oxo or a transfer of O. The second reactant is a small molecule that stands for one site of a surface, and its other groups only cap the bonds that would go on into the solid. It's free in the gas, so it lacks the solid's stiffness, crowding and neighbouring sites, and a cap that bends round and binds can set a value or a trend. Each molecule is taken as a monomer, though some dimerise, as many of Al's do. No site's model was checked against a measurement on a surface. So a small difference between two sites may be chance."], "members": [{"member": "a carbosilane ring of two Si (a low-k SiOCH, as cyclo[CH2SiH2CH2SiH2]), at its Si–C: CH3CH2OH + cyclo[CH2SiH2CH2SiH2] → CH3CH2OSiH2CH2SiH2CH3", "ωB97M-V": -180.6, "PW6B95-D3(BJ)": -173.2, "PBE0-D3(BJ)": -172.8, "r²SCAN-D4": -182.3}, {"member": "a chloride (silica, as SiCl(OSiH3)3), at its Si–Cl: CH3CH2OH + SiCl(OSiH3)3 → HCl + Si(OSiH3)3(OCH2CH3)", "ωB97M-V": -21.3, "PW6B95-D3(BJ)": -19.6, "PBE0-D3(BJ)": -15.3, "r²SCAN-D4": -19.7}, {"member": "a fluoride (silica, as SiF(OSiH3)3), at its Si–F: CH3CH2OH + SiF(OSiH3)3 → HF + Si(OSiH3)3(OCH2CH3)", "ωB97M-V": 31.3, "PW6B95-D3(BJ)": 33.8, "PBE0-D3(BJ)": 31.1, "r²SCAN-D4": 34.6}, {"member": "a hydride (silica, as SiH(OSiH3)3), at its Si–H: CH3CH2OH + SiH(OSiH3)3 → H2 + Si(OSiH3)3(OCH2CH3)", "ωB97M-V": -114.4, "PW6B95-D3(BJ)": -111.1, "PBE0-D3(BJ)": -106.6, "r²SCAN-D4": -120.0}, {"member": "a hydride on nitride (silicon nitride, as SiH(NH2)3), at its Si–H: CH3CH2OH + SiH(NH2)3 → H2 + Si(NH2)3(OCH2CH3)", "ωB97M-V": -112.5, "PW6B95-D3(BJ)": -109.9, "PBE0-D3(BJ)": -104.3, "r²SCAN-D4": -116.7}, {"member": "a lone silanol (silica, as Si(OH)(OSiH3)3), at its Si–OH: CH3CH2OH + Si(OH)(OSiH3)3 → H2O + Si(OSiH3)3(OCH2CH3)", "ωB97M-V": -7.6, "PW6B95-D3(BJ)": -7.4, "PBE0-D3(BJ)": -6.9, "r²SCAN-D4": -6.0}, {"member": "a methoxy group (silica, as Si(OCH3)(OSiH3)3), at its C–OSi(OSiH3)3: CH3CH2OH + Si(OCH3)(OSiH3)3 → Si(OH)(OSiH3)3 + CH3CH2OCH3", "ωB97M-V": -16.3, "PW6B95-D3(BJ)": -15.7, "PBE0-D3(BJ)": -16.3, "r²SCAN-D4": -18.1}, {"member": "a methoxy group (silica, as Si(OCH3)(OSiH3)3), at its Si–OCH3: CH3CH2OH + Si(OCH3)(OSiH3)3 → CH3OH + Si(OSiH3)3(OCH2CH3)", "ωB97M-V": -1.9, "PW6B95-D3(BJ)": -2.7, "PBE0-D3(BJ)": -2.1, "r²SCAN-D4": -1.3}, {"member": "a methyl (a low-k SiOCH, as Si(CH3)(OSiH3)3), at its Si–CH3: CH3CH2OH + Si(CH3)(OSiH3)3 → CH4 + Si(OSiH3)3(OCH2CH3)", "ωB97M-V": -112.4, "PW6B95-D3(BJ)": -112.3, "PBE0-D3(BJ)": -105.6, "r²SCAN-D4": -115.8}, {"member": "a silanone, which is an Si=O (silica, as Si(O)(OSiH3)2), at its Si–O: CH3CH2OH + Si(O)(OSiH3)2 → Si(OH)(OSiH3)2(OCH2CH3)", "ωB97M-V": -305.1, "PW6B95-D3(BJ)": -300.2, "PBE0-D3(BJ)": -304.3, "r²SCAN-D4": -302.7}, {"member": "a silazane ring of two Si (silicon nitride, as cyclo[NHSiH2NHSiH2]), at its Si–N: CH3CH2OH + cyclo[NHSiH2NHSiH2] → CH3CH2OSiH2NHSiH2NH2", "note": "Its own record has doubts.", "ωB97M-V": -139.5, "PW6B95-D3(BJ)": -131.4, "PBE0-D3(BJ)": -135.9, "r²SCAN-D4": -142.1}, {"member": "a siloxane ring of four Si (silica, as cyclo[OSiH2OSiH2OSiH2OSiH2]), at its Si–O: CH3CH2OH + cyclo[OSiH2OSiH2OSiH2OSiH2] → CH3CH2OSiH2OSiH2OSiH2OSiH2OH", "ωB97M-V": -18.9, "PW6B95-D3(BJ)": -19.0, "PBE0-D3(BJ)": -18.8, "r²SCAN-D4": -18.9}, {"member": "a siloxane ring of three Si (silica, as cyclo[OSiH2OSiH2OSiH2]), at its Si–O: CH3CH2OH + cyclo[OSiH2OSiH2OSiH2] → CH3CH2OSiH2OSiH2OSiH2OH", "ωB97M-V": -31.9, "PW6B95-D3(BJ)": -28.1, "PBE0-D3(BJ)": -32.7, "r²SCAN-D4": -34.3}, {"member": "a siloxane ring of two Si (silica, as cyclo[OSiH2OSiH2]), at its Si–O: CH3CH2OH + cyclo[OSiH2OSiH2] → CH3CH2OSiH2OSiH2OH", "ωB97M-V": -129.8, "PW6B95-D3(BJ)": -124.1, "PBE0-D3(BJ)": -128.2, "r²SCAN-D4": -131.4}, {"member": "an amino group (silicon nitride, as Si(NH2)4), at its Si–NH2: CH3CH2OH + Si(NH2)4 → NH3 + Si(NH2)3(OCH2CH3)", "ωB97M-V": -48.2, "PW6B95-D3(BJ)": -48.4, "PBE0-D3(BJ)": -45.2, "r²SCAN-D4": -49.3}, {"member": "an amino group on oxide (silicon oxynitride, as Si(NH2)(OSiH3)3), at its Si–NH2: CH3CH2OH + Si(NH2)(OSiH3)3 → NH3 + Si(OSiH3)3(OCH2CH3)", "ωB97M-V": -50.2, "PW6B95-D3(BJ)": -50.8, "PBE0-D3(BJ)": -46.8, "r²SCAN-D4": -51.5}, {"member": "an oxygen vacancy, which is an Si–Si bond (silica, as Si(OH)3(Si(OH)3)), at its Si–Si(OH)3: CH3CH2OH + Si(OH)3(Si(OH)3) → SiH(OH)3 + Si(OH)3(OCH2CH3)", "ωB97M-V": -144.2, "PW6B95-D3(BJ)": -136.3, "PBE0-D3(BJ)": -125.2, "r²SCAN-D4": -139.0}], "agreement": {"margin": 4.0, "all methods": {"on_each_member's_sign": {"agree": 16, "disagree": 0, "too_close_to_tell": 1}, "on_each_pair's_order": {"agree": 127, "disagree": 1, "too_close_to_tell": 8}}, "PW6B95-D3(BJ) against ωB97M-V": {"on_each_member's_sign": {"agree": 16, "disagree": 0, "too_close_to_tell": 1}, "on_each_pair's_order": {"agree": 129, "disagree": 0, "too_close_to_tell": 7}, "mean_difference": 2.77, "mean_absolute_difference_as_percent_of_the_mean_size": 3.4, "mean_absolute_difference_in_changes_between_members_as_percent_of_their_mean_size": 3.8}, "PBE0-D3(BJ) against ωB97M-V": {"on_each_member's_sign": {"agree": 16, "disagree": 0, "too_close_to_tell": 1}, "on_each_pair's_order": {"agree": 127, "disagree": 1, "too_close_to_tell": 8}, "mean_difference": 3.98, "mean_absolute_difference_as_percent_of_the_mean_size": 4.8, "mean_absolute_difference_in_changes_between_members_as_percent_of_their_mean_size": 5.6}, "r²SCAN-D4 against ωB97M-V": {"on_each_member's_sign": {"agree": 16, "disagree": 0, "too_close_to_tell": 1}, "on_each_pair's_order": {"agree": 128, "disagree": 0, "too_close_to_tell": 8}, "mean_difference": -0.647, "mean_absolute_difference_as_percent_of_the_mean_size": 2.8, "mean_absolute_difference_in_changes_between_members_as_percent_of_their_mean_size": 3.5}}}, {"quantity": "the enthalpy of the fastest path's highest saddle over the free reactants at 298 K, in kJ/mol", "methods_and_checks": ["Single points in def2-TZVPD in PySCF, on ωB97X-D3(BJ) structures (or in a few cases ωB97X-V's) that the learned potential OrbMol-v2 proposed, with harmonic thermal terms. Each is one reaction of free molecules in the gas, which was listed by rule, and the pair may react faster in another way. Against measurements on small molecules, ωB97M-V missed three of our five marks. Its reaction enthalpies are off by 7 kJ/mol on average (8%) in 27 cases with no transition metal, which passed, and by 20 (24%) in 14 with one, which missed. Its 16 rates of abstraction are off threefold on average, which passed. Its 12 other rates are off twentyfold, and their changes between like cases by 106%, which missed. The worst are its only two of transition metals: Ti(NMe2)4 with NH3 is ten million times too slow, for no known reason, and Fe(CO)4 with H2, which changes spin, 20,000 times too fast. Its 20 activation energies are off by 7 kJ/mol (42%), which missed. In that order CCSD(T), which lacks that Ti case, is off by 6%, 16%, elevenfold, eightfold and 21%. Four more cases have no calculated rate. Nearly all the rates are of silanes and germanes, and none is of Mo, W, Ru, Rh or Ir, nor of an exchange between centres, a silylation, an addition to an oxo or a transfer of O. The second reactant is a small molecule that stands for one site of a surface, and its other groups only cap the bonds that would go on into the solid. It's free in the gas, so it lacks the solid's stiffness, crowding and neighbouring sites, and a cap that bends round and binds can set a value or a trend. Each molecule is taken as a monomer, though some dimerise, as many of Al's do. No site's model was checked against a measurement on a surface. So a small difference between two sites may be chance."], "members": [{"member": "a carbosilane ring of two Si (a low-k SiOCH, as cyclo[CH2SiH2CH2SiH2]), at its Si–C: CH3CH2OH + cyclo[CH2SiH2CH2SiH2] → CH3CH2OSiH2CH2SiH2CH3", "ωB97M-V": 105.4, "PW6B95-D3(BJ)": 107.2, "PBE0-D3(BJ)": 100.3, "r²SCAN-D4": 95.4}, {"member": "a chloride (silica, as SiCl(OSiH3)3), at its Si–Cl: CH3CH2OH + SiCl(OSiH3)3 → HCl + Si(OSiH3)3(OCH2CH3)", "ωB97M-V": 38.8, "PW6B95-D3(BJ)": 37.8, "PBE0-D3(BJ)": 42.0, "r²SCAN-D4": 40.4}, {"member": "a fluoride (silica, as SiF(OSiH3)3), at its Si–F: CH3CH2OH + SiF(OSiH3)3 → HF + Si(OSiH3)3(OCH2CH3)", "ωB97M-V": 70.5, "PW6B95-D3(BJ)": 73.3, "PBE0-D3(BJ)": 74.0, "r²SCAN-D4": 67.8}, {"member": "a hydride (silica, as SiH(OSiH3)3), at its Si–H: CH3CH2OH + SiH(OSiH3)3 → H2 + Si(OSiH3)3(OCH2CH3)", "ωB97M-V": 104.9, "PW6B95-D3(BJ)": 106.7, "PBE0-D3(BJ)": 99.1, "r²SCAN-D4": 92.7}, {"member": "a hydride on nitride (silicon nitride, as SiH(NH2)3), at its Si–H: CH3CH2OH + SiH(NH2)3 → H2 + Si(NH2)3(OCH2CH3)", "ωB97M-V": 99.2, "PW6B95-D3(BJ)": 101.8, "PBE0-D3(BJ)": 94.6, "r²SCAN-D4": 87.8}, {"member": "a lone silanol (silica, as Si(OH)(OSiH3)3), at its Si–OH: CH3CH2OH + Si(OH)(OSiH3)3 → H2O + Si(OSiH3)3(OCH2CH3)", "ωB97M-V": 67.3, "PW6B95-D3(BJ)": 67.7, "PBE0-D3(BJ)": 65.1, "r²SCAN-D4": 61.8}, {"member": "a methoxy group (silica, as Si(OCH3)(OSiH3)3), at its C–OSi(OSiH3)3: CH3CH2OH + Si(OCH3)(OSiH3)3 → Si(OH)(OSiH3)3 + CH3CH2OCH3", "ωB97M-V": 268.0, "PW6B95-D3(BJ)": 266.5, "PBE0-D3(BJ)": 264.3, "r²SCAN-D4": 239.0}, {"member": "a methoxy group (silica, as Si(OCH3)(OSiH3)3), at its Si–OCH3: CH3CH2OH + Si(OCH3)(OSiH3)3 → CH3OH + Si(OSiH3)3(OCH2CH3)", "ωB97M-V": 65.5, "PW6B95-D3(BJ)": 65.5, "PBE0-D3(BJ)": 63.7, "r²SCAN-D4": 60.3}, {"member": "a methyl (a low-k SiOCH, as Si(CH3)(OSiH3)3), at its Si–CH3: CH3CH2OH + Si(CH3)(OSiH3)3 → CH4 + Si(OSiH3)3(OCH2CH3)", "ωB97M-V": 159.2, "PW6B95-D3(BJ)": 160.7, "PBE0-D3(BJ)": 153.3, "r²SCAN-D4": 144.3}, {"member": "a silanone, which is an Si=O (silica, as Si(O)(OSiH3)2), at its Si–O: CH3CH2OH + Si(O)(OSiH3)2 → Si(OH)(OSiH3)2(OCH2CH3)", "note": "Its path has no saddle, so no barrier was found beyond the reaction's own enthalpy."}, {"member": "a silazane ring of two Si (silicon nitride, as cyclo[NHSiH2NHSiH2]), at its Si–N: CH3CH2OH + cyclo[NHSiH2NHSiH2] → CH3CH2OSiH2NHSiH2NH2", "note": "Its own record has doubts.", "ωB97M-V": 30.5, "PW6B95-D3(BJ)": 32.3, "PBE0-D3(BJ)": 23.5, "r²SCAN-D4": 19.9}, {"member": "a siloxane ring of four Si (silica, as cyclo[OSiH2OSiH2OSiH2OSiH2]), at its Si–O: CH3CH2OH + cyclo[OSiH2OSiH2OSiH2OSiH2] → CH3CH2OSiH2OSiH2OSiH2OSiH2OH", "ωB97M-V": 85.8, "PW6B95-D3(BJ)": 88.4, "PBE0-D3(BJ)": 81.1, "r²SCAN-D4": 78.2}, {"member": "a siloxane ring of three Si (silica, as cyclo[OSiH2OSiH2OSiH2]), at its Si–O: CH3CH2OH + cyclo[OSiH2OSiH2OSiH2] → CH3CH2OSiH2OSiH2OSiH2OH", "ωB97M-V": 80.7, "PW6B95-D3(BJ)": 82.3, "PBE0-D3(BJ)": 74.7, "r²SCAN-D4": 72.1}, {"member": "a siloxane ring of two Si (silica, as cyclo[OSiH2OSiH2]), at its Si–O: CH3CH2OH + cyclo[OSiH2OSiH2] → CH3CH2OSiH2OSiH2OH", "ωB97M-V": 19.7, "PW6B95-D3(BJ)": 21.3, "PBE0-D3(BJ)": 15.8, "r²SCAN-D4": 11.9}, {"member": "an amino group (silicon nitride, as Si(NH2)4), at its Si–NH2: CH3CH2OH + Si(NH2)4 → NH3 + Si(NH2)3(OCH2CH3)", "ωB97M-V": 63.2, "PW6B95-D3(BJ)": 63.4, "PBE0-D3(BJ)": 55.8, "r²SCAN-D4": 51.3}, {"member": "an amino group on oxide (silicon oxynitride, as Si(NH2)(OSiH3)3), at its Si–NH2: CH3CH2OH + Si(NH2)(OSiH3)3 → NH3 + Si(OSiH3)3(OCH2CH3)", "ωB97M-V": 56.0, "PW6B95-D3(BJ)": 56.6, "PBE0-D3(BJ)": 50.6, "r²SCAN-D4": 46.0}, {"member": "an oxygen vacancy, which is an Si–Si bond (silica, as Si(OH)3(Si(OH)3)), at its Si–Si(OH)3: CH3CH2OH + Si(OH)3(Si(OH)3) → SiH(OH)3 + Si(OH)3(OCH2CH3)", "ωB97M-V": 88.5, "PW6B95-D3(BJ)": 92.2, "PBE0-D3(BJ)": 92.4, "r²SCAN-D4": 87.5}], "agreement": {"margin": 4.0, "all methods": {"on_each_member's_sign": {"agree": 16, "disagree": 0}, "on_each_pair's_order": {"agree": 113, "disagree": 0, "too_close_to_tell": 7}}, "PW6B95-D3(BJ) against ωB97M-V": {"on_each_member's_sign": {"agree": 16, "disagree": 0}, "on_each_pair's_order": {"agree": 115, "disagree": 0, "too_close_to_tell": 5}, "mean_difference": 1.28, "mean_absolute_difference_as_percent_of_the_mean_size": 1.8, "mean_absolute_difference_in_changes_between_members_as_percent_of_their_mean_size": 2.8}, "PBE0-D3(BJ) against ωB97M-V": {"on_each_member's_sign": {"agree": 16, "disagree": 0}, "on_each_pair's_order": {"agree": 113, "disagree": 0, "too_close_to_tell": 7}, "mean_difference": -3.31, "mean_absolute_difference_as_percent_of_the_mean_size": 5.3, "mean_absolute_difference_in_changes_between_members_as_percent_of_their_mean_size": 6.9}, "r²SCAN-D4 against ωB97M-V": {"on_each_member's_sign": {"agree": 16, "disagree": 0}, "on_each_pair's_order": {"agree": 114, "disagree": 0, "too_close_to_tell": 6}, "mean_difference": -9.18, "mean_absolute_difference_as_percent_of_the_mean_size": 10.7, "mean_absolute_difference_in_changes_between_members_as_percent_of_their_mean_size": 12.4}}}]}